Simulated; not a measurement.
{"property": "segregation of a dopant, solute or vacancy to a planar fault", "host": "InN", "host_structure": "wurtzite", "fault": "I1 stacking fault on (0 0 0 1)", "guest": "Ge on a site of N, at a charge of −1", "series": ["Guests on sites of N at the I1 stacking fault on (0 0 0 1) in wurtzite InN"], "definition": "A segregation energy is that of the cell with the guest at a site, less that with it at the reference, 12.5 Å from the fault's middle. A negative one means that the fault binds the guest. The cell has a uniform background of opposite charge, and no free carriers. The record is for this charge alone, which needn't be the stable one. The fault is polar: in r²SCAN an electron's potential energy steps by −0.099 eV across it, as the height rises towards the cation face. So a negative guest lies 0.099 eV higher anywhere below the fault, until free carriers screen the step. Its energies are shifted to count from the crystal on the other side, with the repeated cell's own field taken out. Every method takes r²SCAN's step, so they agree more than they otherwise would.", "method": "r²SCAN, with plane waves and PAW, in a fixed periodic cell of 216 sites, in which the faults lie 26 Å apart and the guest 12.3 Å from its images. The learned potential PET-MAD, which knows no charge, relaxed 24 starts, with the guest or its neighbours pushed off each site. r²SCAN relaxed every atom, from each ideal site, shaken and without symmetry. The plane waves faded out smoothly about a cutoff of 510 eV, with Gaussian smearing of 0.01 eV, and energies are taken to zero width. The k-mesh was 2×2×1, shifted off Γ. The DFT code's search for lower electronic states ran on each final structure, and included magnetic ones. HSE06 and PBEsol repeated the main sites as single points on r²SCAN's structures, at 480 and 480 eV. The structures were scaled by 0.998 for PBEsol, which brings the pure host to that functional's own volume. There is no spin–orbit coupling, and no vibration or temperature. Neighbours are listed out to 2.64 Å, or to 1.22 times the nearest one's distance if that is more.", "known_errors": "No segregation energy has been checked against a measurement. Wider or longer cells moved ten guests' energies by 0.003 eV (3%) on average, and at most by 0.019. A search with about three times the starts, and harder shakes, changed one of 32 cases drawn at random by over 0.01 eV: an interstitial H, by 0.08. None of those guests had a lone pair.", "segregation_energy_on_the_site_nearest_the_fault's_middle_eV": {"r2SCAN": -0.084, "HSE06": -0.096, "PBEsol": -0.069}, "agreement": "The methods agree on the sign. They span 0.027, or 33% of their mean size.", "sites": [{"height_ang": 1.09, "segregation_energy_eV": {"r2SCAN": -0.084, "HSE06": -0.096, "PBEsol": -0.069}, "r2SCAN": {"without_the_guest": {"stacking": "cubic", "neighbours_ang": "3 In at 2.164, 1 In at 2.176", "bader_charge_e": -1.54}, "neighbours_ang": "3 In at 2.454, 1 In at 2.465", "move_off_the_site_ang": 0.03, "bader_charge_e": -0.79, "gap_on_a_mesh_that_misses_the_band_edges_eV": 0.48}}, {"height_ang": -1.78, "segregation_energy_eV": {"r2SCAN": -0.012, "HSE06": -0.017, "PBEsol": -0.005}, "r2SCAN": {"without_the_guest": {"stacking": "hexagonal", "neighbours_ang": "3 In at 2.163, 1 In at 2.169", "bader_charge_e": -1.54}, "neighbours_ang": "3 In at 2.453, 1 In at 2.472", "move_off_the_site_ang": 0.01, "bader_charge_e": -0.77, "gap_on_a_mesh_that_misses_the_band_edges_eV": 0.43}}, {"height_ang": 3.95, "segregation_energy_eV": {"r2SCAN": 0.001}, "r2SCAN": {"without_the_guest": {"stacking": "hexagonal", "neighbours_ang": "3 In at 2.162, 1 In at 2.170", "bader_charge_e": -1.55}, "neighbours_ang": "3 In at 2.452, 1 In at 2.463", "move_off_the_site_ang": 0.01, "bader_charge_e": -0.8, "gap_on_a_mesh_that_misses_the_band_edges_eV": 0.48}}, {"height_ang": -4.65, "segregation_energy_eV": {"r2SCAN": 0.098}, "r2SCAN": {"without_the_guest": {"stacking": "hexagonal", "neighbours_ang": "3 In at 2.162, 1 In at 2.170", "bader_charge_e": -1.55}, "neighbours_ang": "3 In at 2.453, 1 In at 2.467", "move_off_the_site_ang": 0.02, "bader_charge_e": -0.8, "gap_on_a_mesh_that_misses_the_band_edges_eV": 0.39}}, {"height_ang": -10.37, "segregation_energy_eV": {"r2SCAN": 0.098}, "r2SCAN": {"without_the_guest": {"stacking": "hexagonal", "neighbours_ang": "3 In at 2.162, 1 In at 2.170", "bader_charge_e": -1.55}, "neighbours_ang": "3 In at 2.452, 1 In at 2.467", "move_off_the_site_ang": 0.02, "bader_charge_e": -0.8, "gap_on_a_mesh_that_misses_the_band_edges_eV": 0.4}}, {"height_ang": 12.54, "role": "the reference", "stands_at_eV": 0.0, "r2SCAN": {"without_the_guest": {"stacking": "hexagonal", "neighbours_ang": "3 In at 2.162, 1 In at 2.170", "bader_charge_e": -1.55}, "neighbours_ang": "3 In at 2.452, 1 In at 2.466", "move_off_the_site_ang": 0.02, "bader_charge_e": -0.8, "gap_on_a_mesh_that_misses_the_band_edges_eV": 0.41}}], "clean_fault_r2SCAN": {"energy_mJ_per_m2": 40.8, "expansion_along_the_normal_ang": 0.02, "volume_for_each_site_ang3": 15.6}, "perfect_crystal_r2SCAN": {"space_group": "P6_3mc (186)", "unstrained_cell_to_which_the_indices_refer": {"a_ang": 3.548, "b_ang": 3.548, "c_ang": 5.722, "alpha": 90.0, "beta": 90.0, "gamma": 120.0}, "bulk_modulus_at_fixed_shape_and_sites_GPa": 140, "unstrained_gap_eV": 0.08}, "structures_r2SCAN": {"about": "The atoms are those nearest the guest, in Å from it, with z along the fault's normal.", "cell_ang": [[10.643, -6.145, 0.0], [0.0, 12.289, 0.0], [-1.774, 1.024, 25.769]], "at_a_height_of_1.09_ang": ["Ge 0.000 0.000 0.000", "In 2.002 1.156 0.819", "In -0.007 -2.313 0.822", "In -2.007 1.152 0.820", "In -0.006 -0.001 -2.465", "In 0.000 0.000 3.495", "N 1.832 -1.062 -2.951", "N -0.004 2.120 -2.953", "N -1.842 -1.062 -2.952", "N 1.820 -3.177 0.039", "N -1.841 3.166 0.038", "N 1.837 3.171 0.038", "N 3.665 0.006 0.038", "N -1.830 -3.181 0.038", "N -3.670 0.006 0.038", "N 1.835 1.060 2.999", "N -1.837 1.059 2.998", "N -0.002 -2.120 3.000"], "at_the_reference": ["Ge 0.000 0.000 0.000", "In 1.999 1.155 0.821", "In -2.005 1.151 0.821", "In -0.006 -2.311 0.823", "In -0.003 0.001 -2.466", "In -0.001 -0.001 3.489", "N -0.003 -2.115 -2.971", "N 1.830 1.058 -2.973", "N -1.836 1.058 -2.973", "N 1.811 -3.180 0.025", "N -1.849 3.160 0.024", "N 1.846 3.164 0.024", "N 3.663 0.018 0.024", "N -1.819 -3.184 0.024", "N -3.668 0.018 0.024", "N -1.838 1.058 2.994", "N 1.834 1.059 2.996", "N -0.003 -2.121 2.996"]}, "run_times": ["r²SCAN relaxation of the perfect crystal, in the DFT code (4 atoms): 14 s on 8 vCPUs (AMD EPYC).", "r²SCAN relaxation of a fault, with single points of it and of the perfect crystal, in the DFT code, 2 runs (18 to 34 atoms): 140 to 239 s each on 16 vCPUs (AMD EPYC, Intel Xeon).", "a search of a guest's sites and forms on the learned potential PET-MAD (216 atoms): 98 s on 16 vCPUs (Intel Xeon).", "r²SCAN runs of the wide cell without a guest, in the DFT code, 2 runs (216 atoms): 62 to 761 s each on 16 vCPUs (Intel Xeon).", "r²SCAN relaxation and single point of a guest at one site, in the DFT code, 6 runs (216 atoms): 779 to 1,179 s each on 16 vCPUs (AMD EPYC, Intel Xeon, Intel Xeon 6975P-C).", "HSE06 single points on r²SCAN's structures, in the DFT code (216 atoms): 89 s on one H100.", "PBEsol search for the perfect crystal's volume, in the DFT code (4 atoms): 5 s on 8 vCPUs (AMD EPYC).", "PBEsol single points on r²SCAN's structures, in the DFT code, 3 runs (216 atoms): 359 to 532 s each on 16 vCPUs (AMD EPYC 9755, Intel Xeon)."]}